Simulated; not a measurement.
{"material": "P-31m Ta₂N(10-10) on Ia-3 Lu₂O₃(100)", "family": "metals on semiconductors and insulators", "design": {"substrate": "Lu2O3", "film": "Ta2N", "fit": 1}, "method": "One abrupt interface between two stoichiometric slabs in vacuum, at 0 K, with the film strained to the substrate. Indices are on the axes of each space group's standard setting. Each crystal was relaxed beforehand in r²SCAN+rVV10 in VASP. The learned potential PET-MAD ranked its faces and endings, and with D3 chose the arrangement, and but for magnetic metals and some other magnets set the film's thinning and inner displacements and each slab's far face, which DFT holds as they are. r²SCAN+rVV10 in our DFT code (PAW, 480 eV, dipole correction) relaxed up to 6 Å on each side of the interface, and the same atoms of each slab alone, for up to three pairs of endings. The values are those of the pair with the highest work of separation less the cost of its two cuts, which is the potential's less what the bare slabs gain in DFT. Band edges are those of the unstrained bulk crystals in HSE06, plus any spin–orbit shift from r²SCAN in VASP, lined up by the atoms' potentials in each slab's middle, and followed to the interface along any field there.", "check_against_measurements": {"summary": "The barriers were compared with published measurements on 249 pairs, whatever face was measured and with a pair's two barriers related by its measured gap, and were 0.45 eV off for electrons and 0.53 for holes (root mean square), with the largest misses on wide gaps. Their differences between two substrates under one metal beat predicting none, though for electrons only narrowly without the gaps of over 5 eV, but those between two metals on one substrate didn't: they were 0.44 eV off against 0.38, though 70% of those measured at 0.2 eV or more had the right sign. The works were compared with those of 62 pairs, mostly from liquid drops on ceramics or glass and then raised by 28% (the median by which the solid metals' calculated surface energies exceed their liquids' measured surface tensions), and were 0.76 J/m² too high on average, most of all on nitrides, SiC and diamond, and their differences were worse than predicting none (1.04 against 0.54 J/m²). The dipole is unchecked. Where two metals' barriers were calculated to differ by 0.65 eV or more, the measured difference was typically a third of that, so a ranking of metals is the calculation's, and may not hold in real contacts. The 25 electron barriers that were calculated at 0.6 eV or less, with 1.5 eV or more for holes, were 0.5 eV too low on average. About a fifth of the library was added after this comparison: most of its magnets, ordered alloys and semimetals, every crystal of over 24 atoms, and those with Pr, Nd or a noble gas. Eleven electron barriers with those metals, seven of them Cr's, were then 0.77 eV off, or 0.43 without Cr on BN, which was 2.2 eV too low. Three more were stopped unfinished.", "properties": {"electron barrier": {"bar": "missed, with an error in a change of substrate of 0.63 eV, against a bar of 0.40 and 1.31 for predicting no change", "least_change_taken_as_resolved": "0.65 eV"}, "hole barrier": {"bar": "missed, with an error in a change of substrate of 0.80 eV, against a bar of 0.40 and 1.71 for predicting no change", "least_change_taken_as_resolved": "0.8 eV"}}, "failed": {"a barrier's change between two metals on one substrate": "an error of 0.44 eV, against a bar of 0.40 and 0.38 for predicting no change", "work of separation": "an error in a change of 1.04 J/m², against a bar of 0.45 and 0.54 for predicting no change"}}, "warnings": ["The 4f electrons of Lu are held in the core, as for a trivalent atom, by pslibrary's PAW files with an added f projector that was set by agreement with VASP.", "Only those faces of Lu₂O₃ that have small cells were tried, so it may have one of lower energy.", "Nothing tests how far the two crystals would react in time, or whether this interface could be grown. Other faces, endings or oxygen contents can give very different values."], "caution": "Some of these results are doubtful; see the notes after them.", "substrate": {"formula": "Lu2O3", "space_group": "Ia-3", "face": "(100)", "cells_in_the_ending": 1, "outer_planes_before_relaxing": "O₂, Lu₂ at 1.2 Å, Lu₂ at 1.6 Å, O₆ at 2.4 Å (the cut goes through a plane of O₈, and leaves it partly filled, with O₂)", "on_the_relaxed_bare_face": "each element's outermost atom lies at a depth of 0.0 Å for O and 1.2 Å for Lu", "hse06_gap_eV": 5.72, "r2scan_rvv10_gap_without_spin_orbit_coupling_eV": 4.64, "spin_orbit_coupling_included": true, "bare_ionisation_energy_eV": 6.02, "bare_electron_affinity_eV": 0.31}, "film": {"formula": "Ta2N", "space_group": "P-31m", "face": "(10-10)", "cells_in_the_ending": 1, "outer_planes_before_relaxing": "Ta₂N, Ta₂N at 1.5 Å", "on_the_relaxed_bare_face": "each element's outermost atom lies at a depth of 0.0 Å for N and 0.1 Å for Ta", "note": "The lattice lengths are the unstrained crystal's, and the bare levels the strained film's.", "bare_work_function_eV": 4.23}, "fit": "4 cells of Ta₂N(10-10) on 1 of Lu₂O₃(100), with [0001] along [001], in 104.8 Å² and 268 atoms; the film is strained by +4.0% and −3.0% in the plane and −0.6% along its normal", "values": {"electron_barrier_eV": 1.47, "hole_barrier_eV": 4.24, "work_of_separation_J_per_m2": 1.88, "shortest_distance_across_A": 1.93, "interface_dipole_eV": 2.45}, "standard_errors": {"work_of_separation_J_per_m2": 0.04, "electron_barrier_eV": 0.38, "hole_barrier_eV": 0.38, "interface_dipole_eV": 0.11, "shortest_distance_across_A": 0.02}, "definitions": {"electron_barrier_eV": "The substrate's conduction edge less the Fermi level.", "hole_barrier_eV": "The Fermi level less the substrate's valence edge.", "work_of_separation_J_per_m2": "The energy to part the interface into two relaxed slabs, with the film still strained.", "shortest_distance_across_A": "The shortest distance between an atom of the substrate and one of the film.", "interface_dipole_eV": "How far joining raises the film's levels against the substrate's, from where a common vacuum level puts them.", "standard_errors": "Rough allowances for tied endings, a field in a slab, charge in r²SCAN's bands or a semimetal's gap on the k-mesh. They aren't statistical, and leave out the method's own error."}, "search": ["the learned potential PET-MAD, with D3's dispersion, relaxed 64 placings of 2 pairs of endings, and has a work of separation of 2.19 J/m² for this one", "Lu₂O₃ ends, before relaxing and in one cell of its face, in O₂, Lu₂ at 1.2 Å, Lu₂ at 1.6 Å, O₆ at 2.4 Å (the cut goes through a plane of O₈, and leaves it partly filled, with O₂)", "Ta₂N ends, before relaxing and in one cell of its face, in Ta₂N, Ta₂N at 1.5 Å"], "other_endings": ["in the same DFT with Lu₂O₃ ending in O, Lu₂ at 1.2 Å, Lu₂ at 1.6 Å, O₇ at 2.4 Å (the cut goes through a plane of O₈, and leaves it partly filled, with O), which ranks 0.00 J/m² behind: electron barrier 0.72 eV, hole barrier 5.00 eV, dipole +2.68 eV and work of separation 1.96 J/m², with a bare ionisation energy of 6.55 eV for Lu₂O₃ and Ta–O nearest across (its joined cell's furthest atom, of O, moved 1.60 Å; less sure, for a field in a slab, states deep in a bare slab's gap, a rearranged joined cell and a rearranged bare slab)", "another pair of endings ties with the first, in this ranking or in the potential's alone, so its values could have come first"], "bonding": "shortest distance across 1.93 Å (Ta–O, the film's atom first); contacts within 1.17 times their covalent radii and 0.7 Å of both atoms' shortest: Ta–O 4.8 per nm² at 1.93–2.23 Å, N–Lu 3.8 per nm² at 2.39–3.00 Å, Ta–Lu 1.9 per nm² at 3.30–3.63 Å", "structure": {"cell_A": [[10.239, 0.0, 0.0], [0.0, 10.239, 0.0], [0.0, 0.0, 50.4]], "symbols": "O O Lu Lu Lu Lu O O O O O O O O O O Lu Lu Lu Lu Lu Lu Lu Lu O O O O O O O O O O O O Lu Lu Lu Lu Lu Lu Lu Lu O O O O O O O O O O O O Lu Lu Lu Lu Lu Lu Lu Lu O O O O O O O O O O O O Lu Lu Lu Lu Lu Lu Lu Lu O O O O O O O O O O O O Lu Lu Lu Lu Lu Lu Lu Lu O O O O O O O O O O O O Lu Lu Lu Lu Lu Lu Lu Lu O O O O O O O O O O O O Lu Lu Lu Lu Lu Lu Lu Lu O O O O O O O O O O Lu Lu Lu Lu O O Ta Ta N Ta Ta N Ta Ta N Ta Ta N Ta Ta N Ta Ta N Ta Ta N Ta Ta N Ta Ta N Ta Ta N Ta Ta N Ta Ta N Ta Ta N Ta Ta N Ta Ta N Ta Ta N Ta Ta N Ta Ta N Ta Ta N Ta Ta N Ta Ta N Ta Ta N Ta Ta N Ta Ta N Ta Ta N Ta Ta N Ta Ta N Ta Ta N Ta Ta N Ta Ta N Ta Ta N Ta Ta N Ta Ta N Ta Ta N Ta Ta N Ta Ta N", "substrate_atoms": 160, "positions_from_the_learned_potential_A": [[8.83, 6.4, 7.32], [6.52, 3.85, 7.32], [5.66, 2.55, 8.55], [9.7, 7.69, 8.56], [2.56, 0.0, 8.95], [7.68, 5.13, 8.46], [1.32, 8.5, 9.34], [9.05, 3.71, 9.61], [6.3, 6.54, 9.61], [3.8, 1.75, 9.34], [8.67, 9.15, 9.63], [6.69, 1.09, 9.63], [6.23, 3.75, 10.16], [1.27, 1.06, 10.12], [9.13, 6.49, 10.16], [3.85, 9.19, 10.12], [7.54, 7.77, 10.85], [7.82, 2.48, 10.85], [2.59, 2.45, 11.05], [2.53, 7.8, 11.05], [5.23, 0.36, 10.96], [9.99, 4.84, 11.08], [10.13, 9.89, 10.96], [5.37, 5.4, 11.08], [9.19, 1.2, 12.04], [3.98, 3.89, 12.0], [6.17, 9.04, 12.04], [1.14, 6.35, 12.0], [3.57, 1.12, 12.33], [1.54, 9.12, 12.33], [6.74, 6.27, 12.41], [8.62, 3.98, 12.41], [3.92, 6.67, 12.29], [6.39, 1.57, 12.47], [8.97, 8.68, 12.47], [1.2, 3.57, 12.29], [2.56, 5.12, 13.19], [7.68, 0.0, 13.26], [9.9, 2.55, 13.57], [0.3, 7.68, 13.57], [5.46, 7.69, 13.57], [4.81, 2.56, 13.57], [7.68, 5.12, 13.96], [2.56, 0.0, 13.92], [6.35, 3.56, 14.71], [3.89, 8.68, 14.71], [1.23, 1.56, 14.71], [9.01, 6.68, 14.71], [6.68, 9.13, 14.83], [8.68, 1.11, 14.83], [3.56, 4.01, 14.83], [1.56, 6.23, 14.83], [1.11, 9.01, 15.16], [6.23, 6.35, 15.16], [4.01, 1.23, 15.16], [9.13, 3.89, 15.16], [2.56, 2.56, 16.16], [2.56, 7.68, 16.16], [7.68, 7.68, 16.16], [7.68, 2.56, 16.16], [0.0, 5.46, 16.16], [5.12, 9.9, 16.16], [5.12, 4.78, 16.16], [0.0, 0.34, 16.16], [4.01, 6.35, 17.16], [9.13, 9.01, 17.16], [1.11, 3.89, 17.16], [6.23, 1.23, 17.16], [8.68, 6.23, 17.49], [6.68, 4.01, 17.49], [1.56, 1.11, 17.49], [3.56, 9.13, 17.49], [9.01, 1.56, 17.61], [1.23, 6.68, 17.61], [3.89, 3.56, 17.61], [6.35, 8.68, 17.61], [7.68, 0.0, 18.38], [2.56, 5.12, 18.38], [4.78, 7.68, 18.72], [5.46, 2.56, 18.72], [0.34, 2.56, 18.72], [9.9, 7.68, 18.72], [2.56, 0.0, 19.06], [7.68, 5.12, 19.06], [1.23, 8.68, 19.83], [9.01, 3.56, 19.83], [6.35, 6.68, 19.83], [3.89, 1.56, 19.83], [1.56, 4.01, 19.95], [3.56, 6.23, 19.95], [8.68, 9.13, 19.95], [6.68, 1.11, 19.95], [6.23, 3.89, 20.28], [1.11, 1.23, 20.28], [9.13, 6.35, 20.28], [4.01, 9.01, 20.28], [7.68, 7.68, 21.28], [7.68, 2.56, 21.28], [2.56, 2.56, 21.28], [2.56, 7.68, 21.28], [5.12, 0.34, 21.28], [0.0, 4.78, 21.28], [0.0, 9.9, 21.28], [5.12, 5.46, 21.28], [9.13, 1.23, 22.28], [4.01, 3.89, 22.28], [6.23, 9.01, 22.28], [1.11, 6.35, 22.28], [3.56, 1.11, 22.61], [1.56, 9.13, 22.61], [6.68, 6.23, 22.61], [8.68, 4.01, 22.61], [3.89, 6.68, 22.73], [6.35, 1.56, 22.73], [9.01, 8.68, 22.73], [1.23, 3.56, 22.73], [2.59, 5.09, 23.48], [7.68, 0.01, 23.45], [9.94, 2.53, 23.83], [0.32, 7.66, 23.8], [5.42, 7.66, 23.86], [4.79, 2.57, 23.86], [7.65, 5.09, 24.22], [2.59, 10.21, 24.18], [6.32, 3.56, 25.17], [3.89, 8.65, 25.17], [1.27, 1.51, 24.93], [9.03, 6.62, 25.07], [6.65, 9.19, 25.06], [8.7, 1.06, 25.05], [3.58, 4.04, 25.09], [1.59, 6.21, 25.07], [1.09, 8.95, 25.37], [6.23, 6.36, 25.47], [4.09, 1.2, 25.4], [9.1, 3.84, 25.41], [2.63, 2.47, 26.49], [2.41, 7.61, 26.44], [7.71, 7.84, 26.28], [7.72, 2.38, 26.34], [0.13, 5.33, 26.34], [5.21, 9.94, 26.45], [5.03, 4.77, 26.54], [0.06, 0.26, 26.41], [3.96, 6.48, 27.48], [9.0, 9.09, 27.37], [1.09, 3.76, 27.37], [6.4, 1.11, 27.44], [1.61, 0.97, 27.74], [4.01, 8.92, 29.54], [9.04, 1.59, 27.81], [1.14, 6.54, 27.78], [3.81, 3.63, 27.83], [6.34, 8.57, 27.76], [7.76, 10.21, 28.68], [2.55, 5.15, 28.61], [5.32, 7.24, 29.02], [0.42, 2.27, 28.9], [1.56, 3.82, 29.93], [5.9, 5.09, 29.07], [8.13, 8.01, 42.94], [0.07, 4.7, 42.94], [9.22, 6.36, 43.08], [0.28, 7.23, 41.56], [7.92, 5.49, 41.56], [6.66, 8.92, 41.65], [0.28, 4.63, 40.07], [7.92, 8.08, 40.07], [9.22, 6.35, 40.04], [7.92, 5.51, 38.53], [0.28, 7.2, 38.53], [9.22, 8.91, 38.55], [0.26, 4.66, 37.03], [7.94, 8.04, 37.03], [6.66, 6.35, 37.03], [0.27, 7.2, 35.53], [7.91, 5.49, 35.53], [9.21, 3.79, 35.5], [7.88, 8.08, 33.98], [0.29, 4.63, 34.01], [9.21, 6.36, 34.03], [0.28, 7.19, 32.51], [7.9, 5.5, 32.54], [6.64, 3.82, 32.35], [0.12, 4.7, 31.12], [8.04, 7.99, 31.11], [9.2, 6.34, 31.03], [8.13, 2.89, 42.94], [0.07, 9.82, 42.94], [9.22, 1.24, 43.08], [0.28, 2.11, 41.56], [7.92, 0.37, 41.56], [6.66, 3.8, 41.65], [0.28, 9.75, 40.07], [7.92, 2.96, 40.07], [9.22, 1.23, 40.04], [7.92, 0.39, 38.53], [0.28, 2.08, 38.53], [9.22, 3.79, 38.55], [0.26, 9.78, 37.03], [7.94, 2.92, 37.03], [6.66, 1.23, 37.03], [0.28, 2.08, 35.53], [7.91, 0.38, 35.51], [9.2, 8.91, 35.5], [7.9, 2.94, 33.98], [0.27, 9.74, 34.0], [9.21, 1.22, 34.0], [0.28, 2.07, 32.51], [7.93, 0.38, 32.38], [6.63, 8.93, 32.43], [0.06, 9.76, 31.14], [8.23, 2.93, 31.14], [9.28, 1.24, 30.76], [3.01, 8.01, 42.94], [5.18, 4.7, 42.94], [4.1, 6.36, 43.08], [5.4, 7.23, 41.56], [2.8, 5.49, 41.56], [1.54, 8.92, 41.65], [5.4, 4.63, 40.07], [2.8, 8.08, 40.07], [4.1, 6.35, 40.04], [2.8, 5.51, 38.53], [5.4, 7.2, 38.53], [4.1, 8.91, 38.55], [5.38, 4.66, 37.03], [2.82, 8.04, 37.03], [1.54, 6.35, 37.03], [5.4, 7.2, 35.5], [2.8, 5.5, 35.53], [4.12, 3.8, 35.5], [2.79, 8.06, 34.0], [5.41, 4.65, 33.97], [4.1, 6.36, 33.99], [5.35, 7.2, 32.4], [2.83, 5.51, 32.49], [1.55, 3.8, 32.5], [5.32, 4.73, 30.87], [2.92, 8.1, 31.03], [3.95, 6.3, 30.8], [3.01, 2.89, 42.94], [5.18, 9.82, 42.94], [4.1, 1.24, 43.08], [5.4, 2.11, 41.56], [2.8, 0.37, 41.56], [1.54, 3.8, 41.65], [5.4, 9.75, 40.07], [2.8, 2.96, 40.07], [4.1, 1.23, 40.04], [2.8, 0.39, 38.53], [5.4, 2.08, 38.53], [4.1, 3.79, 38.55], [5.38, 9.78, 37.03], [2.82, 2.92, 37.03], [1.54, 1.23, 37.03], [5.41, 2.09, 35.52], [2.81, 0.38, 35.53], [4.11, 8.91, 35.5], [2.8, 2.94, 34.02], [5.42, 9.75, 33.99], [4.13, 1.24, 34.01], [5.41, 2.12, 32.47], [2.81, 0.37, 32.53], [1.54, 8.91, 32.45], [5.22, 9.79, 31.03], [2.97, 2.88, 31.11], [4.09, 1.25, 31.01]], "relaxed_positions_A": [[8.83, 6.4, 7.32], [6.52, 3.85, 7.32], [5.66, 2.55, 8.55], [9.7, 7.69, 8.56], [2.56, 0.0, 8.95], [7.68, 5.13, 8.46], [1.32, 8.5, 9.34], [9.05, 3.71, 9.61], [6.3, 6.54, 9.61], [3.8, 1.75, 9.34], [8.67, 9.15, 9.63], [6.69, 1.09, 9.63], [6.23, 3.75, 10.16], [1.27, 1.06, 10.12], [9.13, 6.49, 10.16], [3.85, 9.19, 10.12], [7.54, 7.77, 10.85], [7.82, 2.48, 10.85], [2.59, 2.45, 11.05], [2.53, 7.8, 11.05], [5.23, 0.36, 10.96], [9.99, 4.84, 11.08], [10.13, 9.89, 10.96], [5.37, 5.4, 11.08], [9.19, 1.2, 12.04], [3.98, 3.89, 12.0], [6.17, 9.04, 12.04], [1.14, 6.35, 12.0], [3.57, 1.12, 12.33], [1.54, 9.12, 12.33], [6.74, 6.27, 12.41], [8.62, 3.98, 12.41], [3.92, 6.67, 12.29], [6.39, 1.57, 12.47], [8.97, 8.68, 12.47], [1.2, 3.57, 12.29], [2.56, 5.12, 13.19], [7.68, 0.0, 13.26], [9.9, 2.55, 13.57], [0.3, 7.68, 13.57], [5.46, 7.69, 13.57], [4.81, 2.56, 13.57], [7.68, 5.12, 13.96], [2.56, 0.0, 13.92], [6.35, 3.56, 14.71], [3.89, 8.68, 14.71], [1.23, 1.56, 14.71], [9.01, 6.68, 14.71], [6.68, 9.13, 14.83], [8.68, 1.11, 14.83], [3.56, 4.01, 14.83], [1.56, 6.23, 14.83], [1.11, 9.01, 15.16], [6.23, 6.35, 15.16], [4.01, 1.23, 15.16], [9.13, 3.89, 15.16], [2.56, 2.56, 16.16], [2.56, 7.68, 16.16], [7.68, 7.68, 16.16], [7.68, 2.56, 16.16], [0.0, 5.46, 16.16], [5.12, 9.9, 16.16], [5.12, 4.78, 16.16], [0.0, 0.34, 16.16], [4.01, 6.35, 17.16], [9.13, 9.01, 17.16], [1.11, 3.89, 17.16], [6.23, 1.23, 17.16], [8.68, 6.23, 17.49], [6.68, 4.01, 17.49], [1.56, 1.11, 17.49], [3.56, 9.13, 17.49], [9.01, 1.56, 17.61], [1.23, 6.68, 17.61], [3.89, 3.56, 17.61], [6.35, 8.68, 17.61], [7.68, 0.0, 18.38], [2.56, 5.12, 18.38], [4.78, 7.68, 18.72], [5.46, 2.56, 18.72], [0.34, 2.56, 18.72], [9.9, 7.68, 18.72], [2.56, 0.0, 19.06], [7.68, 5.12, 19.06], [1.23, 8.68, 19.83], [9.01, 3.56, 19.83], [6.35, 6.68, 19.83], [3.89, 1.56, 19.83], [1.56, 4.01, 19.95], [3.56, 6.23, 19.95], [8.68, 9.13, 19.95], [6.68, 1.11, 19.95], [6.23, 3.89, 20.28], [1.11, 1.23, 20.28], [9.13, 6.35, 20.28], [4.01, 9.01, 20.28], [7.68, 7.68, 21.28], [7.68, 2.56, 21.28], [2.56, 2.56, 21.28], [2.56, 7.68, 21.28], [5.12, 0.34, 21.28], [0.0, 4.78, 21.28], [0.0, 9.9, 21.28], [5.12, 5.46, 21.28], [9.13, 1.23, 22.28], [4.01, 3.89, 22.28], [6.23, 9.01, 22.28], [1.11, 6.35, 22.28], [3.56, 1.11, 22.61], [1.56, 9.13, 22.61], [6.68, 6.23, 22.61], [8.68, 4.01, 22.61], [3.89, 6.68, 22.73], [6.35, 1.56, 22.73], [9.01, 8.68, 22.73], [1.23, 3.56, 22.73], [2.58, 5.09, 23.49], [7.68, 0.01, 23.45], [9.93, 2.54, 23.83], [0.33, 7.66, 23.82], [5.42, 7.65, 23.86], [4.79, 2.57, 23.87], [7.65, 5.08, 24.23], [2.59, 10.21, 24.18], [6.34, 3.55, 25.16], [3.89, 8.65, 25.14], [1.26, 1.5, 24.87], [9.03, 6.6, 25.02], [6.66, 9.16, 25.0], [8.68, 1.1, 25.01], [3.6, 4.03, 25.05], [1.58, 6.21, 25.06], [1.12, 8.95, 25.34], [6.22, 6.33, 25.41], [4.08, 1.19, 25.36], [9.11, 3.85, 25.37], [2.61, 2.47, 26.43], [2.4, 7.6, 26.44], [7.68, 7.8, 26.24], [7.76, 2.4, 26.37], [0.1, 5.34, 26.37], [5.23, 9.93, 26.41], [5.04, 4.77, 26.54], [0.05, 0.26, 26.36], [3.94, 6.45, 27.4], [8.98, 9.07, 27.21], [1.12, 3.77, 27.27], [6.46, 1.06, 27.34], [1.6, 1.0, 27.62], [3.97, 8.9, 29.4], [9.08, 1.51, 27.74], [1.18, 6.51, 27.76], [3.81, 3.58, 27.73], [6.31, 8.55, 27.66], [7.78, 10.15, 28.55], [2.55, 5.07, 28.5], [5.29, 7.27, 28.96], [0.42, 2.21, 28.87], [1.59, 3.75, 29.81], [5.79, 5.12, 28.97], [8.13, 8.04, 42.89], [0.06, 4.73, 42.89], [9.22, 6.38, 43.03], [0.28, 7.25, 41.5], [7.92, 5.51, 41.5], [6.66, 8.95, 41.6], [0.28, 4.66, 40.01], [7.91, 8.11, 40.01], [9.21, 6.38, 39.99], [7.92, 5.54, 38.47], [0.27, 7.23, 38.48], [9.21, 8.94, 38.49], [0.26, 4.69, 36.97], [7.94, 8.07, 36.97], [6.65, 6.38, 36.97], [0.27, 7.24, 35.45], [7.9, 5.52, 35.45], [9.22, 3.82, 35.44], [7.9, 8.12, 33.9], [0.26, 4.67, 33.9], [9.2, 6.39, 33.97], [0.29, 7.2, 32.43], [7.89, 5.55, 32.46], [6.64, 3.85, 32.25], [0.1, 4.74, 30.97], [8.01, 7.99, 31.04], [9.19, 6.38, 30.99], [8.13, 2.92, 42.89], [0.06, 9.85, 42.89], [9.22, 1.26, 43.03], [0.28, 2.14, 41.5], [7.92, 0.39, 41.5], [6.66, 3.83, 41.6], [0.28, 9.78, 40.01], [7.91, 2.99, 40.01], [9.21, 1.26, 39.99], [7.92, 0.42, 38.47], [0.27, 2.11, 38.48], [9.21, 3.82, 38.49], [0.26, 9.81, 36.97], [7.94, 2.95, 36.97], [6.65, 1.26, 36.97], [0.29, 2.13, 35.45], [7.91, 0.4, 35.43], [9.21, 8.94, 35.44], [7.91, 2.97, 33.92], [0.28, 9.79, 33.93], [9.21, 1.27, 33.95], [0.24, 2.13, 32.44], [7.94, 0.41, 32.32], [6.63, 8.96, 32.37], [0.09, 9.82, 31.12], [8.24, 2.97, 31.07], [9.29, 1.26, 30.72], [3.01, 8.04, 42.89], [5.18, 4.73, 42.89], [4.1, 6.38, 43.03], [5.4, 7.25, 41.5], [2.8, 5.51, 41.5], [1.54, 8.95, 41.6], [5.4, 4.66, 40.01], [2.79, 8.11, 40.01], [4.09, 6.38, 39.99], [2.8, 5.54, 38.47], [5.39, 7.23, 38.48], [4.09, 8.94, 38.49], [5.38, 4.69, 36.97], [2.82, 8.07, 36.97], [1.53, 6.38, 36.97], [5.41, 7.23, 35.41], [2.78, 5.52, 35.43], [4.1, 3.83, 35.43], [2.8, 8.1, 33.93], [5.39, 4.67, 33.89], [4.09, 6.37, 33.94], [5.34, 7.23, 32.35], [2.81, 5.58, 32.39], [1.54, 3.85, 32.37], [5.28, 4.76, 30.8], [2.91, 8.17, 30.93], [4.0, 6.39, 30.77], [3.01, 2.92, 42.89], [5.18, 9.85, 42.89], [4.1, 1.26, 43.03], [5.4, 2.14, 41.5], [2.8, 0.39, 41.5], [1.54, 3.83, 41.6], [5.4, 9.78, 40.01], [2.79, 2.99, 40.01], [4.09, 1.26, 39.99], [2.8, 0.42, 38.47], [5.39, 2.11, 38.48], [4.09, 3.82, 38.49], [5.38, 9.81, 36.97], [2.82, 2.95, 36.97], [1.53, 1.26, 36.97], [5.41, 2.13, 35.45], [2.8, 0.4, 35.44], [4.1, 8.94, 35.45], [2.79, 2.96, 33.92], [5.41, 9.79, 33.92], [4.13, 1.27, 33.96], [5.43, 2.12, 32.4], [2.83, 0.41, 32.42], [1.56, 8.93, 32.39], [5.23, 9.82, 31.0], [3.03, 2.92, 31.06], [4.11, 1.27, 30.95]], "largest_force_eV_per_A": 0.063}, "notes_on_the_results": {"known_limit": "Against measurements of liquid metals on crystals with a gap, this method's works of separation did worse than predicting no change. They are those of ideal, clean faces, and can be many times the measured ones, above all on diamond, SiC and nitrides. Where our DFT code holds a lanthanide's 4f shell in the core, it uses pslibrary's PAW files with an added f projector. That projector was set by agreement with VASP, so a repeat in VASP isn't wholly independent. ", "warnings": ["The slab of Lu₂O₃ carries a field, by which its levels are put 0.13 eV lower at the interface than in its middle. The values are less sure for that.", "Alone, the slab of Lu₂O₃ has states deep in its gap, as a face that isn't fully reconstructed does. Its bare levels, the dipole and the work may therefore be far from a real surface's, and so may the line-up where the crystals hardly bond.", "The joined cell has rearranged, moving an atom of O in Lu₂O₃ by 2.8 Å, and another search could end elsewhere.", "The crystals have begun to react or mix, and the values include that. These atoms have lost at least half of their shortest bonds to their own crystal, and are bonded to the other: 1 O of Lu₂O₃ (from Lu to Ta).", "Alone, the slab of Lu₂O₃ has rearranged, moving an atom of O by 2.8 Å, much as in the joined cell. Its bare levels are that slab's, and the work is measured against it."]}, "run_times": ["structure search with the learned potential PET-MAD and D3 (268 atoms): 995 s on 16 vCPUs (Intel Xeon).", "r²SCAN+rVV10 potentials and edges of a bulk crystal in our DFT code (40 atoms): 13 s on 16 vCPUs (AMD EPYC).", "HSE06 band edges of a bulk crystal in our DFT code (40 atoms): 102 s on 60 vCPUs (AMD EPYC).", "r²SCAN+rVV10 relaxation of a slab in our DFT code, 7 runs (160 to 268 atoms): 1,152 to 19,372 s each on 16 vCPUs (Intel Xeon).", "r²SCAN+rVV10 single point of a slab in our DFT code, 2 runs (268 atoms): 4,586 to 5,582 s each on 60 vCPUs (Intel Xeon).", "r²SCAN+rVV10 single point of a slab in our DFT code, 2 runs (160 atoms): 1,582 to 1,875 s each on 16 vCPUs (Intel Xeon).", "r²SCAN+rVV10 relaxation of a slab in our DFT code (108 atoms): 218 s on 16 vCPUs (Intel Xeon).", "r²SCAN+rVV10 single point of a slab in our DFT code (108 atoms): 132 s on 16 vCPUs (AMD EPYC)."]}